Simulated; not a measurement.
{"series": "Pairs of W on a site of Hf with a defect on a site of Zr in polar Hf0.5Zr0.5O2 with its cations ordered, at the charge -1", "what_changes": "the partner", "about": "These values are gathered from the members' own records, and the series may have further members that aren't given here. A pair of members is compared in the methods that have both. The methods disagree on it if two put it in opposite orders, each by more than any stated margin, and it's otherwise too close to tell if one is within that margin. Signs are counted likewise. A percentage is null where the mean size is within the margin. Agreement between methods doesn't show that they're right.", "quantities": [{"quantity": "the relaxation volume with the Fermi level tied to the valence band's edge, in Å³", "methods_and_checks": ["Plane-wave PAW DFT, from supercells' stresses, with each method on its own lattice. Against measurements, and as a share of their mean size, HSE06 missed the volumes of 12 dopants in Si, Ge, GaAs and diamond by 20% on average, the pressure shifts of 16 levels in Si, Ge, GaAs and InP by 19%, and the traceless dipoles of 6 defects in Si and diamond by 26%, with every clear sign right. Most of those levels' shifts are largely the band's own. No other host was checked, and so no oxide or nitride."], "members": [{"member": "Al on a site of Zr", "HSE06": -4.8, "DD-r²SCAN": -4.8, "r²SCAN": -4.8}, {"member": "La on a site of Zr", "HSE06": 11.3, "DD-r²SCAN": 11.7, "r²SCAN": 11.6}, {"member": "Y on a site of Zr", "HSE06": 4.0, "DD-r²SCAN": 4.4, "r²SCAN": 4.3}], "agreement": {"margin": 0.7, "all methods": {"on_each_member's_sign": {"agree": 3, "disagree": 0}, "on_each_pair's_order": {"agree": 3, "disagree": 0}}, "DD-r²SCAN against HSE06": {"on_each_member's_sign": {"agree": 3, "disagree": 0}, "on_each_pair's_order": {"agree": 3, "disagree": 0}, "mean_difference": 0.267, "mean_absolute_difference_as_percent_of_the_mean_size": 4.0, "mean_absolute_difference_in_changes_between_members_as_percent_of_their_mean_size": 2.5}, "r²SCAN against HSE06": {"on_each_member's_sign": {"agree": 3, "disagree": 0}, "on_each_pair's_order": {"agree": 3, "disagree": 0}, "mean_difference": 0.2, "mean_absolute_difference_as_percent_of_the_mean_size": 3.0, "mean_absolute_difference_in_changes_between_members_as_percent_of_their_mean_size": 1.9}}}]}